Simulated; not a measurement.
{"formula": "Sc8CoAl3", "space_group": "P6_3mc", "property": "magnetic ground state among collinear orders", "method": {"name": "r²SCAN", "program": "dft", "known_error": "On metals of V to Ni other than oxides and halides in our tests, it told rightly whether a magnet has a net moment or is an antiferromagnet in 82 of 96, made strong magnets' net moments 14% too large on average, and gave moments to 13 of 22 that have no magnetic order. Its competing phases and elements may have used any of our builds. Put on one zero, their energies agreed within 0.13 meV per atom in nine of ten, but about one magnetic run in fifty ended in another state."}, "notes": ["The moments are spins alone, and a site's is that within a sphere whose radius is about 0.4 of its atom's shortest bond.", "A label such as Sc2 counts that element's sites, in the structure's order.", "Plain r²SCAN's moments in the antiferromagnetic metals that we tested were about right where the measured ones are large, but 1 to 2 μB too high where those are about 2 μB or less. Plain r²SCAN also gives moments, small or large, to many metals that have no magnetic order."], "caution": "Some of these results are doubtful; see the notes after them.", "structure": {"cell": {"a": 9.549, "c": 6.285}, "sites": [["Sc", "2a", 0, 0, 0], ["Sc", "2b", "1/3", "2/3", 0.1101], ["Sc", "6c", 0.1765, 0.8235, 0.7724], ["Sc", "6c", 0.4717, 0.5283, 0.4894], ["Co", "2b", "1/3", "2/3", 0.7072], ["Al", "6c", 0.1631, 0.8369, 0.2493]], "relaxed_in": "r²SCAN", "starting_structure": "a guess, made by putting other elements into another crystal's structure, and relaxing or resizing it with learned potentials"}, "values": {"magnetic_order": "antiferromagnetic", "kind_of_order_is_decided_in_this_method": false, "net_moment_μB_per_formula_unit": 0.0, "site_moments_μB": {"Sc2": [0.06, -0.06], "Sc3": [0.05, -0.05], "Sc4": [0.06, -0.06], "Co": [0.78, -0.78]}, "list_of_orders": [{"order": "the ground state's order (spins opposed in all of the Co–Co pairs at 6.28 Å and half at 6.35 Å)", "energy_meV_per_magnetic_atom": -3.2}, {"order": "parallel spins on Co", "energy_meV_per_magnetic_atom": 0}, {"order": "spins opposed in none of the Co–Co pairs at 6.28 Å and 1/3 at 6.35 Å", "energy_meV_per_magnetic_atom": 0.8}, {"order": "spins opposed in none of the Co–Co pairs at 6.28 Å and 2/3 at 6.35 Å", "energy_meV_per_magnetic_atom": 1.3}]}, "ground_state": {"method": "r²SCAN", "program": "dft", "energy_above_hull_meV_per_atom": 0}, "notes_on_the_results": {"notes": ["By their coarse meshes of k-points, the list's energies can be several meV off.", "The magnetic order is undecided, since the lowest states are too close to rank with confidence. The values are for one of them. Spins are opposed in all of the Co–Co pairs at 6.28 Å and in half at 6.35 Å. The spins form (001) layers 3.1 Å apart, two up and two down. DFT often gives a metal weak moments that the real one lacks, so this one's may not be real.", "This is the lowest state found from six collinear starts. The list's distances and energies, per Co, are from rougher runs with fewer k-points, on the structure relaxed from parallel spins. With the full k-points, and relaxed only where that promised a gain, this state lies 2.8 meV per Co below the state whose large Co spins are parallel. Relaxing this order promised next to no gain, so its structure is the one to which the parallel start relaxed. The list leaves out further states, from +1.5 up."]}}